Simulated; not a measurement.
{"subject": "Diffusion of the Al interstitial along the Σ3 (111)[1-10] symmetric tilt boundary of IrAl (CsCl type)", "series": ["Interstitials diffusing along the Σ3 (111)[1-10] symmetric tilt boundary of IrAl (CsCl type), in which the moving element changes", "Diffusion of the Al interstitial along grain boundaries of IrAl (CsCl type), in which the boundary changes"], "method": "Plane-wave PAW r²SCAN, at a cutoff of 570 eV, with no spin–orbit coupling, zero-point energy, tunnelling or entropy. The periodic cell has 128 sites and one defect, 8.5 Å from its images. Its size is fixed, as are the atoms at its second boundary, 14.5 Å away. The perfect crystal's cell has 128 sites, and meshes that are about as dense. The perfect crystal's lowest form was also relaxed in r²SCAN in a cell of 432 sites. That changes its lowest energy by -0.33 eV in r²SCAN, and the segregation energies count from there. PBEsol and RPBE take r²SCAN's change. The perfect crystal's barriers are still the smaller cell's. A learned potential proposed the defect's forms and the hops between them, some of several atoms at once, within about 4.5 Å of the boundary. An optimiser of ours then relaxed on r²SCAN's forces the forms that might be lowest, and the forms and saddles of the lowest routes, aiming at 0.03 eV/Å, on 6 k-points and with a Gaussian smearing of 0.25 eV. Those runs had no spin. Each relaxed hop was traced from end to end, in steps that move no atom by more than about 1 Å, so a short one may have no points but its ends and its top. No frequencies were calculated. Each energy is a single point on 32 k-points, with a search for lower electronic states, extrapolated from a smearing of 0.15 eV. There the program solves a few k-points and interpolates to the rest, and the search's trials take a coarser mesh. The other methods are such single points on r²SCAN's deciding structures, on 32 k-points, scaled to their own volume of IrAl: PBEsol (330 eV, lengths × 0.9984) and RPBE (330 eV, lengths × 1.0128). Lengths, charges and moments are r²SCAN's. A route is a chain of hops that carries the defect on without end, at least partly along the named direction, and its migration barrier is its highest point over that defect's lowest form. Forms with Al on the other element's site, beside an extra atom of that, were sought too, and a barrier counts from one if it's lowest. Hops to them weren't sought systematically, though any that turned up count, and that atom wasn't followed away. The clean boundary has the crystal's composition, and a strongly bound defect may mean that a real one doesn't. Each migration barrier counts from the lowest state in its own cell, so where the boundary binds the mover it can have a higher one than the crystal and still carry more.", "known_errors": "In random cases without a gap, a second search, twice as hard and on another potential, changed the easiest direction's value by 0.03 eV on average (2% of the mean value), and by over 0.1 eV in 4 of 32, and the other direction's by 0.02 eV on average (1% of the mean value), and by over 0.1 eV in 3 of 32. In tests, mostly of metals' grain boundaries, a new search in a cell of about twice the area changed the easiest direction's value by 0.15 eV on average (8% of the mean value), and by over 0.1 eV in 7 of 12, and the other direction's by 0.13 eV on average (6% of the mean value), and by over 0.1 eV in 3 of 11. One ordered boundary or interface at 0 K isn't a real one, which is more disordered and has many routes. Perfect IrAl is barely stable against vacancies, and in r²SCAN slightly unstable. ", "lab_check": "Too few measurements could be compared to pass or fail our migration barriers in conducting compounds. The mean error of r²SCAN was 1.56 eV for 3 loosely measured activation energies of guests in films of TiN (205% of their size, with all of ours too high). Such measurements disagree widely, and a film may have open gaps between its grains.", "clean_boundary": {"method": "r²SCAN", "crystal": "CsCl type", "sigma": 3, "disorientation_deg": 60.0, "energy_J_m2": 1.556, "excess_volume_A": 0.63, "work_of_separation_J_m2": 3.53, "roomiest_hole_radius_A": 2.11, "roomiest_hole_radius_in_the_bulk_A": 1.67, "repeat_in_coincidence_cells": 1, "found_by": "A search of 949 trials on interatomic potentials, ranked by the learned PET-MAD, varied the grains' slide, the boundary's number of atoms and its repeat, at the crystal's composition. r²SCAN relaxed the lowest candidates, and this is the lowest of those that ended soundly, or the simplest that ties with it."}, "doubts": ["Some of these results are doubtful; see the notes after them."], "in_the_perfect_crystal": [{"defect": "the Al interstitial", "searched": {"PET-MAD": {"starts": 88, "forms": 2, "paths": 355}, "r²SCAN": {"forms": 2, "paths": 2, "further_tops_looked_at": 5}}, "forms": [{"form": "A", "atoms_between_sites": ["Al", "Ir"], "Al_atom_farthest_off_a_site": {"neighbours_A": {"Ir": [2.13, 2.4, 2.4], "Al": [2.3, 2.3, 2.7, 2.7, 2.7, 2.7]}, "next_atom_beyond_those_A": 3.13, "Voronoi_volume_A3": 11.6, "from_the_nearest_Al_site_A": 1.88, "Bader_charge_e": 2.08}, "host_atoms_well_off_their_sites": 2, "over_the_lowest_form_eV": {"r²SCAN": 0.0}}, {"form": "B", "atoms_between_sites": ["Al", "Al"], "Al_atom_farthest_off_a_site": {"neighbours_A": {"Al": [2.19, 2.47, 2.47], "Ir": [2.22, 2.22, 2.7, 2.71, 2.72, 2.72]}, "next_atom_beyond_those_A": 3.04, "Voronoi_volume_A3": 11.7, "from_the_nearest_Al_site_A": 1.09}, "host_atoms_well_off_their_sites": 2, "over_the_lowest_form_eV": {"r²SCAN": 0.33}}], "main_hops": [{"hop": 1, "between_forms": ["A", "A"], "atoms_that_move_A": [["Ir", 1.16], ["Al", 0.97]], "Ir_at_the_top": {"neighbours_A": {"Al": [2.15, 2.15, 2.38, 2.38], "Ir": [2.44]}, "next_atom_beyond_those_A": 2.76, "Voronoi_volume_A3": 12.1}, "top_over_its_two_ends_eV": {"r²SCAN": [0.46, 0.46]}, "top_over_the_lowest_form_eV": {"r²SCAN": 0.46}}, {"hop": 2, "between_forms": ["B", "A"], "atoms_that_move_A": [["Al", 1.09], ["Ir", 0.84]], "Al_at_the_top": {"neighbours_A": {"Ir": [2.16, 2.29, 2.52, 2.68], "Al": [2.2, 2.41, 2.52]}, "next_atom_beyond_those_A": 2.9, "Voronoi_volume_A3": 11.7}, "top_over_its_two_ends_eV": {"r²SCAN": [0.25]}}], "lowest_route_in_any_direction": {"hops_in_a_repeat": 3, "repeat_A": 4.23, "highest_hop": 2}}], "at_the_boundary": [{"defect": "the Al interstitial", "searched": {"PET-MAD": {"starts": 159, "forms": 9, "paths": 139}, "r²SCAN": {"forms": 8, "paths": 1}}, "forms": [{"form": "A", "antisites": ["Al on Ir"], "atoms_between_sites": ["Ir"], "Al_atom_farthest_off_a_site": {"height_A": 1.21, "neighbours_A": {"Ir": [2.46, 2.56, 2.9, 2.91, 2.97], "Al": [2.66, 2.68, 2.75, 2.75, 2.9, 2.9, 3.05]}, "next_atom_beyond_those_A": 4.05, "Voronoi_volume_A3": 15.3, "from_the_nearest_Al_site_A": 2.39, "Bader_charge_e": 1.72}, "host_atoms_well_off_their_sites": 2, "over_the_lowest_form_eV": {"r²SCAN": 0.0}}, {"form": "B", "atoms_between_sites": ["Al"], "Al_atom_farthest_off_a_site": {"height_A": 0.0, "neighbours_A": {"Al": [2.4, 2.41, 2.71, 2.71, 2.71], "Ir": [2.69, 2.69, 2.69, 2.69, 2.69, 2.69]}, "next_atom_beyond_those_A": 3.91, "Voronoi_volume_A3": 13.3, "from_the_nearest_Al_site_A": 1.96}, "host_atoms_well_off_their_sites": 1, "over_the_lowest_form_eV": {"r²SCAN": 0.1}}, {"form": "C", "antisites": ["Al on Ir"], "atoms_between_sites": ["Ir", "Ir"], "Al_atom_farthest_off_a_site": {"height_A": 1.26, "neighbours_A": {"Ir": [2.57, 2.59, 2.59, 2.85, 2.98, 2.98], "Al": [2.67, 2.83, 3.02, 3.02, 3.03, 3.07, 3.07]}, "next_atom_beyond_those_A": 4.08, "Voronoi_volume_A3": 16.0, "from_the_nearest_Al_site_A": 2.44, "Bader_charge_e": 1.81}, "host_atoms_well_off_their_sites": 3, "over_the_lowest_form_eV": {"r²SCAN": 0.22}}, {"form": "D", "antisites": ["Al on Ir"], "atoms_between_sites": ["Ir"], "Al_atom_farthest_off_a_site": {"height_A": 1.3, "neighbours_A": {"Ir": [2.47, 2.8, 2.8, 2.81], "Al": [2.62, 2.7, 2.7, 2.7, 2.79, 2.79, 2.79]}, "next_atom_beyond_those_A": 4.09, "Voronoi_volume_A3": 14.9, "from_the_nearest_Al_site_A": 2.48, "Bader_charge_e": 1.72}, "host_atoms_well_off_their_sites": 2, "over_the_lowest_form_eV": {"r²SCAN": 0.61}}, {"form": "E", "antisites": ["Al on Ir"], "atoms_between_sites": ["Ir"], "Al_atom_farthest_off_a_site": {"height_A": 2.55, "neighbours_A": {"Al": [2.6, 2.61, 2.61, 2.71, 2.79, 2.79, 2.82, 2.92], "Ir": [2.61, 2.68, 2.69, 3.2, 3.2]}, "next_atom_beyond_those_A": 3.39, "Voronoi_volume_A3": 14.4, "from_the_nearest_Al_site_A": 2.49, "Bader_charge_e": 1.81}, "host_atoms_well_off_their_sites": 2, "over_the_lowest_form_eV": {"r²SCAN": 0.96}}, {"form": "F", "atoms_between_sites": ["Al", "Ir"], "Al_atom_farthest_off_a_site": {"height_A": 0.04, "neighbours_A": {"Al": [2.42, 2.43, 2.67, 2.68, 2.73], "Ir": [2.66, 2.67, 2.7, 2.72, 2.78, 2.82]}, "next_atom_beyond_those_A": 3.91, "Voronoi_volume_A3": 13.6, "from_the_nearest_Al_site_A": 1.92}, "host_atoms_well_off_their_sites": 2, "over_the_lowest_form_eV": {"r²SCAN": 0.99}}, {"form": "G", "atoms_between_sites": ["Al", "Ir"], "Al_atom_farthest_off_a_site": {"height_A": 0.03, "neighbours_A": {"Al": [2.38, 2.44, 2.68, 2.69, 2.69], "Ir": [2.56, 2.61, 2.65, 2.73, 2.81]}, "next_atom_beyond_those_A": 3.9, "Voronoi_volume_A3": 14.1, "from_the_nearest_Al_site_A": 1.93}, "host_atoms_well_off_their_sites": 2, "over_the_lowest_form_eV": {"r²SCAN": 1.51}}, {"form": "H", "atoms_between_sites": ["Al", "Ir"], "Al_atom_farthest_off_a_site": {"height_A": 0.02, "neighbours_A": {"Al": [2.38, 2.44, 2.64, 2.72, 2.72], "Ir": [2.58, 2.58, 2.62, 2.72, 2.72]}, "next_atom_beyond_those_A": 3.78, "Voronoi_volume_A3": 13.7, "from_the_nearest_Al_site_A": 1.94}, "host_atoms_well_off_their_sites": 2, "over_the_lowest_form_eV": {"r²SCAN": 1.55}}], "main_hops": [{"hop": 1, "between_forms": ["B", "B"], "atoms_that_move_A": [["Al", 2.32], ["Al", 2.32]], "Al_at_the_top": {"height_A": 0.0, "neighbours_A": {"Ir": [2.48, 2.48, 2.56, 2.56], "Al": [2.49, 2.5, 2.66]}, "next_atom_beyond_those_A": 3.0, "Voronoi_volume_A3": 15.4, "Bader_charge_e": 2.05}, "top_over_its_two_ends_eV": {"r²SCAN": [0.91, 0.91]}, "top_over_the_lowest_form_eV": {"r²SCAN": 1.01}}], "lowest_route_along_[1-10]": {"hops_in_a_repeat": 1, "repeat_A": {"[1-10]": 4.23, "[11-2]": 0.0}, "highest_hop": 1, "migration_barrier_eV": {"r²SCAN": 1.01, "PBEsol": 1.02, "RPBE": 0.88}}, "lowest_route_along_[11-2]": {"hops_in_a_repeat": 1, "repeat_A": {"[1-10]": 2.12, "[11-2]": 3.67}, "highest_hop": 1, "migration_barrier_eV": {"r²SCAN": 1.01, "PBEsol": 1.02, "RPBE": 0.88}}}], "result": {"along [1-10]": {"migration_barrier_eV": {"r²SCAN": 1.01, "PBEsol": 1.02, "RPBE": 0.88}}, "along [11-2]": {"migration_barrier_eV": {"r²SCAN": 1.01, "PBEsol": 1.02, "RPBE": 0.88}}, "segregation_energy_eV_negative_if_bound": {"r²SCAN": -8.05, "PBEsol": -7.73, "RPBE": -7.13}, "easiest_top_over_the_lowest_state_in_the_perfect_crystal_eV": {"r²SCAN": -7.05, "PBEsol": -6.72, "RPBE": -6.25}, "easiest_direction_less_the_perfect_crystal_eV": {"r²SCAN": 0.42, "PBEsol": 0.51, "RPBE": 0.38}, "with_the_segregation_energy_counted": {"about": "That difference plus the segregation energy is the change in the activation energy of the flux that this defect carries, while it's dilute and in equilibrium with the perfect crystal. A strongly bound one soon fills its sites, and then gains less. Another defect may carry more.", "easiest_direction_less_the_perfect_crystal_eV": {"r²SCAN": -7.63, "PBEsol": -7.22, "RPBE": -6.75}, "agreement": "The methods agree on the sign. In r²SCAN, PBEsol and RPBE that flux has a lower activation energy along the boundary. They span 0.88 eV, or 12% of the largest."}, "log10_rates": {"about": "The common logarithm of (kT/h) exp(−E/kT), per second, with that migration barrier as E. The prefactor is assumed, and entropies and correlation are left out, so it may be off by a few powers of ten. It's for a defect that is already there.", "at_100_C": {"easiest direction": {"r²SCAN": -0.8, "PBEsol": -0.9, "RPBE": 1.0, "spread": 1.9}, "perfect crystal": {"r²SCAN": 5.1, "PBEsol": 6.0, "RPBE": 6.1, "spread": 1.0}}, "at_400_C": {"easiest direction": {"r²SCAN": 5.6, "PBEsol": 5.5, "RPBE": 6.6, "spread": 1.1}, "perfect crystal": {"r²SCAN": 8.8, "PBEsol": 9.3, "RPBE": 9.4, "spread": 0.6}}}}, "structures": {"of": "the Al interstitial, at the boundary, relaxed in r²SCAN", "cell_A": [[8.4672, 0.0, 0.0], [4.2336, 7.3328, 0.0], [0.0, 0.0, 28.9184]], "boundary_at_z_A": 14.46, "symbols": "Ir Ir Ir Ir Ir Ir Ir Ir Al Al Al Al Al Al Al Al Al Al Al Al Ir Ir Ir Ir Ir Ir Ir Ir Ir Ir Ir Ir Ir Ir Ir Ir Ir Ir Ir Ir Ir Ir Ir Ir Ir Ir Ir Ir Ir Ir Ir Ir Ir Ir Ir Ir Ir Ir Ir Ir Ir Ir Ir Ir Ir Ir Ir Ir Ir Ir Ir Ir Ir Ir Ir Ir Al Al Al Al Al Al Al Al Al Al Al Al Al Al Al Al Al Al Al Al Al Al Al Al Al Al Al Al Al Al Al Al Al Al Al Al Al Al Al Al Al Al Al Al Al Al Al Al Al Al Al Al Al", "lowest_form_A": [[3.18, 3.06, 1.29], [3.18, 3.06, 27.63], [5.29, 6.72, 1.29], [5.29, 6.72, 27.63], [7.41, 3.06, 1.29], [7.41, 3.06, 27.63], [9.53, 6.72, 1.29], [9.53, 6.72, 27.63], [3.18, 0.61, 0.0], [1.06, 1.83, 1.96], [1.06, 1.83, 26.96], [5.29, 4.28, 0.0], [3.18, 5.5, 1.96], [3.18, 5.5, 26.96], [7.41, 0.61, 0.0], [5.29, 1.83, 1.96], [5.29, 1.83, 26.96], [9.53, 4.28, 0.0], [7.41, 5.5, 1.96], [7.41, 5.5, 26.96], [3.17, 0.61, 2.95], [1.05, 1.83, 4.64], [3.16, 3.05, 6.34], [3.16, 0.6, 8.04], [1.04, 1.81, 9.76], [3.13, 3.04, 11.42], [3.12, 0.58, 13.23], [5.3, 1.84, 14.5], [3.2, 3.01, 17.43], [1.09, 1.84, 19.16], [3.2, 0.62, 20.89], [3.19, 3.07, 22.57], [1.07, 1.84, 24.28], [3.18, 0.61, 25.97], [5.29, 4.28, 2.95], [3.17, 5.49, 4.64], [5.28, 6.71, 6.35], [5.27, 4.27, 8.04], [3.16, 5.49, 9.75], [5.27, 6.71, 11.5], [5.23, 4.24, 13.11], [5.36, 4.29, 15.79], [5.43, 6.8, 17.33], [3.22, 5.52, 19.14], [5.32, 4.29, 20.87], [5.31, 6.73, 22.56], [3.19, 5.51, 24.28], [5.3, 4.28, 25.96], [7.4, 0.61, 2.95], [5.28, 1.83, 4.63], [7.4, 3.05, 6.34], [7.39, 0.6, 8.04], [5.26, 1.82, 9.69], [7.38, 3.04, 11.44], [7.34, 0.57, 13.11], [7.45, 0.66, 15.79], [7.46, 3.09, 17.55], [5.32, 1.85, 19.24], [7.44, 0.62, 20.87], [7.43, 3.07, 22.58], [5.3, 1.84, 24.29], [7.42, 0.61, 25.96], [9.52, 4.27, 2.95], [7.4, 5.49, 4.64], [9.51, 6.71, 6.34], [9.51, 4.27, 8.04], [7.38, 5.49, 9.76], [9.49, 6.69, 11.42], [9.49, 4.26, 13.07], [9.58, 4.31, 15.81], [9.49, 6.76, 17.43], [7.43, 5.53, 19.16], [9.55, 4.29, 20.87], [9.54, 6.73, 22.57], [7.42, 5.51, 24.28], [9.53, 4.28, 25.96], [3.17, 3.05, 3.77], [3.16, 0.6, 5.46], [1.04, 1.82, 7.2], [3.14, 3.04, 8.91], [3.13, 0.59, 10.66], [3.07, 3.26, 14.34], [3.33, 0.7, 15.67], [3.21, 0.63, 18.33], [3.2, 3.08, 19.98], [1.08, 1.84, 21.72], [3.19, 0.62, 23.46], [3.18, 3.06, 25.15], [5.28, 6.72, 3.77], [5.28, 4.27, 5.46], [3.16, 5.49, 7.19], [5.27, 6.71, 8.94], [5.27, 4.28, 10.63], [3.16, 5.49, 12.43], [5.19, 6.66, 14.34], [3.24, 5.54, 16.45], [5.3, 4.34, 18.27], [5.32, 6.74, 19.95], [3.2, 5.51, 21.72], [5.3, 4.29, 23.45], [5.3, 6.73, 25.14], [7.4, 3.05, 3.77], [7.4, 0.6, 5.46], [5.28, 1.82, 7.16], [7.39, 3.05, 8.93], [7.4, 0.59, 10.63], [5.24, 1.8, 12.14], [7.56, 3.14, 14.43], [5.42, 1.91, 16.83], [7.47, 0.59, 18.27], [7.44, 3.08, 20.03], [5.31, 1.85, 21.76], [7.43, 0.62, 23.45], [7.42, 3.06, 25.15], [9.52, 6.72, 3.77], [9.51, 4.27, 5.46], [7.39, 5.49, 7.2], [9.5, 6.7, 8.91], [9.49, 4.26, 10.6], [7.36, 5.5, 12.52], [9.65, 6.53, 14.34], [7.45, 5.42, 16.51], [9.59, 4.32, 18.29], [9.56, 6.73, 19.98], [7.43, 5.51, 21.72], [9.54, 4.29, 23.46], [9.54, 6.73, 25.15], [1.01, 1.91, 16.51], [1.03, 1.79, 12.52]], "top_of_the_easiest_route_A": [[3.18, 3.06, 1.29], [3.18, 3.06, 27.63], [5.29, 6.72, 1.29], [5.29, 6.72, 27.63], [7.41, 3.06, 1.29], [7.41, 3.06, 27.63], [9.53, 6.72, 1.29], [9.53, 6.72, 27.63], [3.18, 0.61, 0.0], [1.06, 1.83, 1.96], [1.06, 1.83, 26.96], [5.29, 4.28, 0.0], [3.18, 5.5, 1.96], [3.18, 5.5, 26.96], [7.41, 0.61, 0.0], [5.29, 1.83, 1.96], [5.29, 1.83, 26.96], [9.53, 4.28, 0.0], [7.41, 5.5, 1.96], [7.41, 5.5, 26.96], [3.18, 0.61, 2.94], [1.06, 1.83, 4.62], [3.18, 3.06, 6.33], [3.18, 0.61, 8.02], [1.06, 1.83, 9.69], [3.18, 3.07, 11.4], [3.18, 0.69, 13.08], [3.18, 0.69, 15.84], [3.18, 3.07, 17.52], [1.06, 1.83, 19.23], [3.18, 0.61, 20.9], [3.18, 3.06, 22.59], [1.06, 1.83, 24.3], [3.18, 0.61, 25.97], [5.29, 4.28, 2.94], [3.18, 5.5, 4.63], [5.29, 6.72, 6.33], [5.3, 4.28, 8.02], [3.18, 5.5, 9.74], [5.28, 6.71, 11.44], [5.36, 4.26, 13.08], [5.36, 4.26, 15.84], [5.28, 6.71, 17.47], [3.18, 5.5, 19.18], [5.3, 4.28, 20.9], [5.29, 6.72, 22.59], [3.18, 5.5, 24.29], [5.29, 4.28, 25.98], [7.41, 0.61, 2.95], [5.29, 1.83, 4.62], [7.41, 3.06, 6.33], [7.41, 0.61, 8.02], [5.3, 1.83, 9.69], [7.41, 3.06, 11.38], [7.41, 0.62, 13.16], [7.41, 0.62, 15.76], [7.41, 3.06, 17.54], [5.3, 1.83, 19.23], [7.41, 0.61, 20.9], [7.41, 3.06, 22.59], [5.29, 1.83, 24.3], [7.41, 0.61, 25.97], [9.53, 4.28, 2.94], [7.41, 5.5, 4.63], [9.53, 6.72, 6.33], [9.53, 4.28, 8.02], [7.41, 5.5, 9.74], [9.54, 6.71, 11.44], [9.46, 4.26, 13.08], [9.46, 4.26, 15.84], [9.54, 6.71, 17.47], [7.41, 5.5, 19.17], [9.53, 4.28, 20.9], [9.53, 6.72, 22.58], [7.41, 5.5, 24.29], [9.53, 4.28, 25.98], [3.18, 3.06, 3.76], [3.18, 0.61, 5.45], [1.06, 1.83, 7.15], [3.18, 3.06, 8.9], [3.18, 0.61, 10.6], [4.5, 2.39, 14.46], [1.0, 1.8, 16.73], [3.18, 0.61, 18.32], [3.18, 3.06, 20.02], [1.06, 1.83, 21.76], [3.18, 0.61, 23.47], [3.18, 3.06, 25.16], [5.29, 6.72, 3.76], [5.29, 4.28, 5.45], [3.18, 5.5, 7.19], [5.29, 6.72, 8.91], [5.28, 4.29, 10.6], [3.18, 5.47, 12.54], [5.35, 6.62, 14.46], [3.18, 5.47, 16.38], [5.28, 4.29, 18.32], [5.29, 6.72, 20.0], [3.18, 5.5, 21.73], [5.29, 4.28, 23.47], [5.29, 6.72, 25.16], [7.41, 3.06, 3.76], [7.41, 0.61, 5.45], [5.29, 1.83, 7.15], [7.41, 3.06, 8.89], [7.41, 0.6, 10.62], [5.36, 1.8, 12.19], [7.41, 3.13, 14.46], [5.36, 1.8, 16.73], [7.41, 0.6, 18.3], [7.41, 3.06, 20.03], [5.29, 1.83, 21.76], [7.41, 0.61, 23.47], [7.41, 3.06, 25.16], [9.53, 6.72, 3.76], [9.53, 4.28, 5.45], [7.41, 5.5, 7.18], [9.53, 6.72, 8.91], [9.54, 4.29, 10.6], [7.41, 5.54, 12.46], [9.48, 6.62, 14.46], [7.41, 5.54, 16.46], [9.54, 4.29, 18.32], [9.53, 6.72, 20.0], [7.41, 5.5, 21.74], [9.53, 4.28, 23.47], [9.53, 6.72, 25.15], [1.85, 2.38, 14.46], [1.0, 1.8, 12.19]]}, "notes_on_the_results": {"doubts": ["For the Al interstitial, at the boundary: its lowest form has an atom on another element's site, and might come apart."]}, "run_times": ["search for forms and paths on the learned potential PET-MAD (129 atoms): 1,084 s on 16 vCPUs (Intel Xeon).", "r²SCAN relaxations of forms, paths and saddles in the DFT code, 12 runs (129 atoms): 309 to 1,387 s each on 8 vCPUs (AMD EPYC, Intel Xeon).", "search for forms and paths on the learned potential PET-MAD, 7 runs (129 atoms): 2 to 3,322 s each on 8 vCPUs (AMD EPYC, Intel Xeon).", "r²SCAN single point, with a search for lower electronic states, in the DFT code, 14 runs (128 to 129 atoms): 37 to 45 s each on one H200.", "PBEsol stresses of the perfect crystal, for its lattice, in the DFT code (2 atoms): 8 s on 16 vCPUs (AMD EPYC).", "PBEsol single point, with a search for lower electronic states, in the DFT code, 5 runs (128 to 129 atoms): 15 to 22 s each on one H200.", "RPBE stresses of the perfect crystal, for its lattice, in the DFT code (2 atoms): 8 s on 16 vCPUs (AMD EPYC).", "RPBE single point, with a search for lower electronic states, in the DFT code, 5 runs (128 to 129 atoms): 17 to 24 s each on one H200.", "r²SCAN single point, with a search for lower electronic states, in the DFT code (128 atoms): 322 s on 16 vCPUs (AMD EPYC).", "PBEsol single point, with a search for lower electronic states, in the DFT code (128 atoms): 93 s on 16 vCPUs (AMD EPYC).", "RPBE single point, with a search for lower electronic states, in the DFT code (128 atoms): 83 s on 16 vCPUs (AMD EPYC).", "r²SCAN relaxation (129 atoms): 159 s on 8 vCPUs (AMD EPYC).", "r²SCAN single point, with a search for lower electronic states, in the DFT code, 3 runs (129 to 433 atoms): 39 to 108 s each on one H100.", "r²SCAN relaxation (433 atoms): 23 s on one H100."]}